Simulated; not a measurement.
{"material": "P6₃/mmc Ta₂GaC(0001) on F-43m AlP(110)", "family": "metals on semiconductors and insulators", "design": {"substrate": "AlP", "film": "Ta2GaC", "fit": 1}, "method": "One abrupt interface between two stoichiometric slabs in vacuum, at 0 K, with the film strained to the substrate. Indices are on the axes of each space group's standard setting. Each crystal was relaxed beforehand in r²SCAN+rVV10 in VASP. The learned potential PET-MAD ranked its faces and endings, and with D3 chose the arrangement, and but for magnetic metals and some other magnets set the film's thinning and inner displacements and each slab's far face, which DFT holds as they are. r²SCAN+rVV10 in our DFT code (PAW, 480 eV, dipole correction) relaxed up to 6 Å on each side of the interface, and the same atoms of each slab alone, for up to three pairs of endings. The values are those of the pair with the highest work of separation less the cost of its two cuts, which is the potential's less what the bare slabs gain in DFT. Band edges are those of the unstrained bulk crystals in HSE06, plus any spin–orbit shift from r²SCAN in VASP, lined up by the atoms' potentials in each slab's middle, and followed to the interface along any field there.", "check_against_measurements": {"summary": "The barriers were compared with published measurements on 249 pairs, whatever face was measured and with a pair's two barriers related by its measured gap, and were 0.45 eV off for electrons and 0.53 for holes (root mean square), with the largest misses on wide gaps. Their differences between two substrates under one metal beat predicting none, though for electrons only narrowly without the gaps of over 5 eV, but those between two metals on one substrate didn't: they were 0.44 eV off against 0.38, though 70% of those measured at 0.2 eV or more had the right sign. The works were compared with those of 62 pairs, mostly from liquid drops on ceramics or glass and then raised by 28% (the median by which the solid metals' calculated surface energies exceed their liquids' measured surface tensions), and were 0.76 J/m² too high on average, most of all on nitrides, SiC and diamond, and their differences were worse than predicting none (1.04 against 0.54 J/m²). The dipole is unchecked. Where two metals' barriers were calculated to differ by 0.65 eV or more, the measured difference was typically a third of that, so a ranking of metals is the calculation's, and may not hold in real contacts. The 25 electron barriers that were calculated at 0.6 eV or less, with 1.5 eV or more for holes, were 0.5 eV too low on average. About a fifth of the library was added after this comparison: most of its magnets, ordered alloys and semimetals, every crystal of over 24 atoms, and those with Pr, Nd or a noble gas. Eleven electron barriers with those metals, seven of them Cr's, were then 0.77 eV off, or 0.43 without Cr on BN, which was 2.2 eV too low. Three more were stopped unfinished.", "properties": {"electron barrier": {"bar": "missed, with an error in a change of substrate of 0.63 eV, against a bar of 0.40 and 1.31 for predicting no change", "least_change_taken_as_resolved": "0.65 eV"}, "hole barrier": {"bar": "missed, with an error in a change of substrate of 0.80 eV, against a bar of 0.40 and 1.71 for predicting no change", "least_change_taken_as_resolved": "0.8 eV"}}, "failed": {"a barrier's change between two metals on one substrate": "an error of 0.44 eV, against a bar of 0.40 and 0.38 for predicting no change", "work of separation": "an error in a change of 1.04 J/m², against a bar of 0.45 and 0.54 for predicting no change"}}, "known_limit": "Against measurements of liquid metals on crystals with a gap, this method's works of separation did worse than predicting no change. They are those of ideal, clean faces, and can be many times the measured ones, above all on diamond, SiC and nitrides. Our DFT code often warns that a k-mesh, which is shifted off Γ, lacks the crystal's symmetry. For 107 bulk crystals with that warning, the HSE06 gaps were within 0.1 eV of VASP's. Its effect on the slabs is untested.", "warnings": ["Nothing tests how far the two crystals would react in time, or whether this interface could be grown. Other faces, endings or oxygen contents can give very different values."], "caution": "Some of these results are doubtful; see the notes after them.", "substrate": {"formula": "AlP", "space_group": "F-43m", "lattice_lengths_A": [5.464, 5.464, 5.464], "face": "(110)", "cells_in_the_ending": 1, "outer_planes_before_relaxing": "AlP, AlP at 1.9 Å", "on_the_relaxed_bare_face": "each element's outermost atom lies at a depth of 0.0 Å for P and 0.6 Å for Al", "hse06_gap_eV": 2.27, "r2scan_rvv10_gap_without_spin_orbit_coupling_eV": 1.86, "spin_orbit_coupling_included": false, "bare_ionisation_energy_eV": 6.29, "bare_electron_affinity_eV": 4.03}, "film": {"formula": "Ta2GaC", "space_group": "P6_3/mmc", "lattice_lengths_A": [3.097, 3.097, 13.534], "face": "(0001)", "cells_in_the_ending": 1, "outer_planes_before_relaxing": "Ta, C at 1.2 Å, Ta at 2.5 Å", "on_the_relaxed_bare_face": "each element's outermost atom lies at a depth of 0.0 Å for Ta, 1.2 Å for C and 4.6 Å for Ga", "note": "The lattice lengths are the unstrained crystal's, and the bare levels the strained film's.", "bare_work_function_eV": 5.04}, "fit": "10 cells of Ta₂GaC(0001) on 4 of AlP(110), with [1-100] along [001], in 84.4 Å² and 160 atoms; the film is strained by +1.9% and −0.2% in the plane and −0.7% along its normal", "values": {"electron_barrier_eV": 0.47, "hole_barrier_eV": 1.79, "work_of_separation_J_per_m2": 3.07, "shortest_distance_across_A": 2.49, "interface_dipole_eV": 0.54}, "standard_errors": {}, "definitions": {"electron_barrier_eV": "The substrate's conduction edge less the Fermi level.", "hole_barrier_eV": "The Fermi level less the substrate's valence edge.", "work_of_separation_J_per_m2": "The energy to part the interface into two relaxed slabs, with the film still strained.", "shortest_distance_across_A": "The shortest distance between an atom of the substrate and one of the film.", "interface_dipole_eV": "How far joining raises the film's levels against the substrate's, from where a common vacuum level puts them."}, "search": ["the learned potential PET-MAD, with D3's dispersion, relaxed 32 placings of 2 pairs of endings, and has a work of separation of 3.21 J/m² for this one", "AlP ends, before relaxing and in one cell of its face, in AlP, AlP at 1.9 Å", "Ta₂GaC ends, before relaxing and in one cell of its face, in Ta, C at 1.2 Å, Ta at 2.5 Å"], "other_endings": [], "bonding": "shortest distance across 2.49 Å (Ta–P, the film's atom first); contacts within 1.17 times their covalent radii and 0.7 Å of both atoms' shortest: Ta–P 14.2 per nm² at 2.49–2.87 Å, Ta–Al 14.2 per nm² at 2.64–3.16 Å", "structure": {"cell_A": [[0.0, 5.464, 0.0], [-15.453, 0.0, 0.0], [0.0, 0.0, 44.8]], "symbols": "Al P Al P Al P Al P Al P Al P Al P Al P Al P Al P Al P Al P Al P Al P Al P Al P Al P Al P Al P Al P Al P Al P Al P Al P Al P Al P Al P Al P Al P Al P Al P Al P Al P Al P Al P Al P Al P Al P Al P Al P Ga Ta C Ta Ga Ta C Ta Ga Ta C Ta Ga Ta C Ta Ga Ta C Ta Ga Ta C Ta Ga Ta C Ta Ga Ta C Ta Ga Ta C Ta Ga Ta C Ta Ga Ta C Ta Ga Ta C Ta Ga Ta C Ta Ga Ta C Ta Ga Ta C Ta Ga Ta C Ta Ga Ta C Ta Ga Ta C Ta Ga Ta C Ta Ga Ta C Ta", "substrate_atoms": 80, "positions_from_the_learned_potential_A": [[-9.66, 2.33, 7.48], [-11.6, 1.22, 6.87], [-11.59, 0.0, 8.89], [-9.66, 4.1, 8.99], [-9.66, 2.72, 10.93], [-11.59, 1.34, 10.89], [-11.59, 0.0, 12.83], [-9.66, 4.1, 12.83], [-9.66, 2.73, 14.76], [-11.59, 1.37, 14.76], [-11.59, 0.0, 16.7], [-9.66, 4.1, 16.7], [-9.66, 2.73, 18.63], [-11.59, 1.37, 18.63], [-11.6, 5.44, 20.52], [-9.68, 4.06, 20.58], [-9.65, 2.59, 22.43], [-11.63, 1.3, 22.45], [-10.99, 0.48, 24.54], [-9.58, 3.06, 24.76], [-5.8, 2.33, 7.48], [-7.73, 1.22, 6.87], [-7.73, 0.0, 8.89], [-5.8, 4.1, 8.99], [-5.79, 2.72, 10.93], [-7.73, 1.34, 10.89], [-7.73, 0.0, 12.83], [-5.8, 4.1, 12.83], [-5.8, 2.73, 14.76], [-7.73, 1.37, 14.76], [-7.73, 0.0, 16.7], [-5.8, 4.1, 16.7], [-5.8, 2.73, 18.63], [-7.73, 1.37, 18.63], [-7.73, 5.35, 20.45], [-5.78, 4.07, 20.61], [-5.88, 2.64, 22.52], [-7.74, 1.21, 22.33], [-8.03, 0.48, 24.5], [-6.15, 3.24, 24.8], [-1.94, 2.33, 7.48], [-3.87, 1.22, 6.87], [-3.86, 0.0, 8.89], [-1.93, 4.1, 8.99], [-1.93, 2.72, 10.93], [-3.86, 1.34, 10.89], [-3.86, 0.0, 12.83], [-1.93, 4.1, 12.83], [-1.93, 2.73, 14.76], [-3.86, 1.37, 14.76], [-3.86, 0.0, 16.7], [-1.93, 4.1, 16.7], [-1.93, 2.73, 18.63], [-3.86, 1.37, 18.63], [-3.86, 0.01, 20.54], [-1.93, 4.17, 20.53], [-1.92, 2.93, 22.5], [-3.83, 1.5, 22.39], [-3.25, 0.95, 24.54], [-1.83, 4.16, 24.64], [-13.53, 2.33, 7.48], [-0.0, 1.22, 6.87], [-0.0, 0.0, 8.89], [-13.52, 4.1, 8.99], [-13.52, 2.72, 10.93], [-15.45, 1.34, 10.89], [0.0, 0.0, 12.83], [-13.52, 4.1, 12.83], [-13.52, 2.73, 14.76], [0.0, 1.37, 14.76], [0.0, 0.0, 16.7], [-13.52, 4.1, 16.7], [-13.52, 2.73, 18.63], [0.0, 1.37, 18.63], [-15.44, 0.01, 20.53], [-13.51, 4.09, 20.6], [-13.5, 2.79, 22.58], [-0.01, 1.53, 22.33], [-0.36, 1.08, 24.52], [-13.66, 3.81, 24.75], [-14.07, 0.36, 37.93], [-0.17, 4.91, 35.82], [-14.07, 3.99, 34.59], [-14.08, 0.35, 33.35], [-0.17, 4.87, 31.21], [-14.08, 0.33, 29.08], [-14.07, 3.96, 27.88], [-0.12, 4.82, 26.53], [-1.71, 0.36, 37.93], [-3.26, 4.91, 35.82], [-1.71, 3.99, 34.59], [-1.71, 0.35, 33.35], [-3.26, 4.87, 31.21], [-1.69, 0.34, 29.08], [-1.69, 3.99, 27.89], [-3.23, 4.88, 26.69], [-0.17, 3.09, 37.93], [-1.71, 2.18, 35.82], [-0.17, 1.26, 34.59], [-0.17, 3.08, 33.35], [-1.71, 2.14, 31.21], [-0.17, 3.06, 29.08], [-0.18, 1.23, 27.85], [-1.73, 2.2, 26.56], [-4.8, 0.36, 37.93], [-6.35, 4.91, 35.82], [-4.8, 3.99, 34.59], [-4.8, 0.35, 33.35], [-6.35, 4.87, 31.21], [-4.83, 0.35, 29.08], [-4.81, 3.99, 27.83], [-6.34, 4.94, 26.59], [-3.26, 3.09, 37.93], [-4.8, 2.18, 35.82], [-3.26, 1.26, 34.59], [-3.26, 3.08, 33.35], [-4.8, 2.14, 31.21], [-3.26, 3.06, 29.08], [-3.23, 1.24, 27.9], [-4.79, 2.16, 26.65], [-7.89, 0.36, 37.93], [-9.44, 4.91, 35.82], [-7.89, 3.99, 34.59], [-7.9, 0.35, 33.35], [-9.44, 4.87, 31.21], [-7.91, 0.4, 29.04], [-7.88, 4.04, 27.79], [-9.47, 4.91, 26.55], [-6.35, 3.09, 37.93], [-7.89, 2.18, 35.82], [-6.35, 1.26, 34.59], [-6.35, 3.08, 33.35], [-7.89, 2.14, 31.21], [-6.37, 3.1, 29.07], [-6.34, 1.31, 27.83], [-7.87, 2.23, 26.54], [-10.98, 0.36, 37.93], [-12.53, 4.91, 35.82], [-10.98, 3.99, 34.59], [-10.99, 0.35, 33.35], [-12.53, 4.87, 31.21], [-10.96, 0.37, 29.08], [-11.0, 4.03, 27.83], [-12.55, 4.96, 26.65], [-9.44, 3.09, 37.93], [-10.98, 2.18, 35.82], [-9.44, 1.26, 34.59], [-9.44, 3.08, 33.35], [-10.99, 2.14, 31.21], [-9.42, 3.13, 29.06], [-9.44, 1.3, 27.81], [-10.99, 2.19, 26.66], [-12.53, 3.09, 37.93], [-14.08, 2.18, 35.82], [-12.53, 1.26, 34.59], [-12.53, 3.08, 33.35], [-14.08, 2.14, 31.21], [-12.52, 3.08, 29.08], [-12.55, 1.28, 27.88], [-14.11, 2.14, 26.62]], "relaxed_positions_A": [[-9.66, 2.33, 7.48], [-11.6, 1.22, 6.87], [-11.59, 0.0, 8.89], [-9.66, 4.1, 8.99], [-9.66, 2.72, 10.93], [-11.59, 1.34, 10.89], [-11.59, 0.0, 12.83], [-9.66, 4.1, 12.83], [-9.66, 2.73, 14.76], [-11.59, 1.37, 14.76], [-11.59, 0.0, 16.7], [-9.66, 4.1, 16.7], [-9.66, 2.73, 18.63], [-11.59, 1.37, 18.63], [-11.6, 5.44, 20.55], [-9.68, 4.05, 20.6], [-9.62, 2.57, 22.47], [-11.63, 1.34, 22.47], [-11.27, 0.46, 24.6], [-9.54, 3.07, 24.8], [-5.8, 2.33, 7.48], [-7.73, 1.22, 6.87], [-7.73, 0.0, 8.89], [-5.8, 4.1, 8.99], [-5.79, 2.72, 10.93], [-7.73, 1.34, 10.89], [-7.73, 0.0, 12.83], [-5.8, 4.1, 12.83], [-5.8, 2.73, 14.76], [-7.73, 1.37, 14.76], [-7.73, 0.0, 16.7], [-5.8, 4.1, 16.7], [-5.8, 2.73, 18.63], [-7.73, 1.37, 18.63], [-7.73, 5.35, 20.47], [-5.78, 4.05, 20.61], [-5.87, 2.62, 22.53], [-7.73, 1.17, 22.4], [-7.89, 0.24, 24.54], [-6.1, 3.21, 24.82], [-1.94, 2.33, 7.48], [-3.87, 1.22, 6.87], [-3.86, 0.0, 8.89], [-1.93, 4.1, 8.99], [-1.93, 2.72, 10.93], [-3.86, 1.34, 10.89], [-3.86, 0.0, 12.83], [-1.93, 4.1, 12.83], [-1.93, 2.73, 14.76], [-3.86, 1.37, 14.76], [-3.86, 0.0, 16.7], [-1.93, 4.1, 16.7], [-1.93, 2.73, 18.63], [-3.86, 1.37, 18.63], [-3.86, 0.0, 20.55], [-1.92, 4.16, 20.54], [-1.92, 2.91, 22.53], [-3.82, 1.48, 22.39], [-3.3, 0.89, 24.56], [-1.88, 4.2, 24.62], [-13.53, 2.33, 7.48], [-0.0, 1.22, 6.87], [-0.0, 0.0, 8.89], [-13.52, 4.1, 8.99], [-13.52, 2.72, 10.93], [-15.45, 1.34, 10.89], [0.0, 0.0, 12.83], [-13.52, 4.1, 12.83], [-13.52, 2.73, 14.76], [0.0, 1.37, 14.76], [0.0, 0.0, 16.7], [-13.52, 4.1, 16.7], [-13.52, 2.73, 18.63], [0.0, 1.37, 18.63], [-15.43, 0.02, 20.54], [-13.52, 4.1, 20.6], [-13.51, 2.83, 22.64], [0.01, 1.54, 22.34], [-0.45, 0.81, 24.44], [-13.72, 3.89, 24.78], [-14.03, 0.31, 37.97], [-0.13, 4.87, 35.86], [-14.04, 3.95, 34.63], [-14.04, 0.3, 33.39], [-0.13, 4.83, 31.25], [-14.05, 0.29, 29.11], [-14.06, 3.9, 27.91], [-0.12, 4.79, 26.6], [-1.67, 0.31, 37.97], [-3.22, 4.87, 35.86], [-1.67, 3.95, 34.63], [-1.67, 0.3, 33.39], [-3.22, 4.83, 31.25], [-1.65, 0.29, 29.12], [-1.66, 3.91, 27.91], [-3.19, 4.83, 26.76], [-0.13, 3.04, 37.97], [-1.67, 2.13, 35.86], [-0.13, 1.22, 34.63], [-0.13, 3.04, 33.39], [-1.67, 2.1, 31.25], [-0.14, 3.0, 29.1], [-0.14, 1.19, 27.85], [-1.7, 2.12, 26.58], [-4.76, 0.31, 37.97], [-6.31, 4.87, 35.86], [-4.76, 3.95, 34.63], [-4.77, 0.3, 33.39], [-6.31, 4.83, 31.25], [-4.79, 0.29, 29.13], [-4.76, 3.93, 27.9], [-6.29, 4.85, 26.68], [-3.22, 3.04, 37.97], [-4.76, 2.13, 35.86], [-3.22, 1.22, 34.63], [-3.22, 3.04, 33.39], [-4.76, 2.1, 31.25], [-3.22, 2.99, 29.12], [-3.2, 1.19, 27.92], [-4.76, 2.11, 26.68], [-7.85, 0.31, 37.97], [-9.4, 4.87, 35.86], [-7.85, 3.95, 34.63], [-7.86, 0.3, 33.39], [-9.4, 4.83, 31.25], [-7.87, 0.33, 29.07], [-7.86, 3.97, 27.84], [-9.46, 4.84, 26.62], [-6.31, 3.04, 37.97], [-7.85, 2.13, 35.86], [-6.31, 1.22, 34.63], [-6.31, 3.04, 33.39], [-7.86, 2.1, 31.25], [-6.33, 3.03, 29.11], [-6.31, 1.23, 27.87], [-7.84, 2.16, 26.58], [-10.94, 0.31, 37.97], [-12.49, 4.87, 35.86], [-10.94, 3.95, 34.63], [-10.95, 0.3, 33.39], [-12.49, 4.83, 31.25], [-10.93, 0.31, 29.12], [-10.96, 3.97, 27.91], [-12.53, 4.89, 26.75], [-9.4, 3.04, 37.97], [-10.95, 2.13, 35.86], [-9.4, 1.22, 34.63], [-9.4, 3.04, 33.39], [-10.95, 2.1, 31.25], [-9.38, 3.06, 29.11], [-9.42, 1.24, 27.84], [-10.94, 2.16, 26.7], [-12.49, 3.04, 37.97], [-14.04, 2.13, 35.86], [-12.49, 1.22, 34.63], [-12.49, 3.04, 33.39], [-14.04, 2.1, 31.25], [-12.49, 3.02, 29.14], [-12.49, 1.23, 27.93], [-14.03, 2.11, 26.63]], "largest_force_eV_per_A": 0.079}, "notes_on_the_results": {"warnings": ["The crystals have begun to react or mix, and the values include that. These atoms have lost at least half of their shortest bonds to their own crystal, and are bonded to the other: 2 Al of AlP (from P to Ta) and 3 P of AlP (from Al to Ta)."]}, "run_times": ["structure search with the learned potential PET-MAD and D3 (160 atoms): 340 s on 16 vCPUs (AMD EPYC).", "r²SCAN+rVV10 potentials and edges of a bulk crystal in our DFT code (2 atoms): 12 s on 16 vCPUs (AMD EPYC).", "HSE06 band edges of a bulk crystal in our DFT code (2 atoms): 4 s on 16 vCPUs (AMD EPYC).", "r²SCAN+rVV10 relaxation of a slab in our DFT code, 3 runs (80 to 160 atoms): 27 to 918 s each on 16 vCPUs (AMD EPYC, Intel Xeon).", "r²SCAN+rVV10 single point of a slab in our DFT code, 3 runs (80 to 160 atoms): 46 to 239 s each on 16 vCPUs (Intel Xeon)."]}